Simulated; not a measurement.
{"formula": "Nb2O3", "space_group": "R-3", "property": "Bader charges", "method": {"name": "r²SCAN, with Bader's analysis of the density", "program": "our DFT code", "known_error": "In our tests on over 100 crystals, our DFT code's and VASP's mean charges of an element differed by 0.01 e in the median, and by about 0.3 e at most, in perchlorates, where our DFT code's match a calculation with all the electrons."}, "notes": ["Sites are numbered by element in the order of the structure's list, and are given only where an element's atoms differ by 0.05 e or more.", "A Bader charge is not an oxidation state: in a salt it's usually smaller, and in an alloy it also counts how the atoms share the space.", "Our own script averages the atoms' charges, and gives any maximum of the density on a bond between two like atoms of a non-metal or metalloid to those atoms."], "caution": "The crystal's structure or ground state is in some doubt; see the notes after the results.", "structure": {"cell": {"a": 8.071, "c": 14.522}, "sites": [["Nb", "6c", 0, 0, 0.2218], ["Nb", "18f", 0.0204, 0.2087, 0.4226], ["O", "18f", 0.0228, 0.202, 0.6757], ["O", "18f", 0.0813, 0.2402, 0.1636]], "relaxed_in": "r²SCAN", "starting_structure": "a guess, made by putting other elements into another crystal's structure, and relaxing or resizing it with learned potentials"}, "values": {"mean_charges_e": {"Nb": 1.9, "O": -1.27}, "charges_of_unlike_sites_e": {"Nb1": 2.72, "Nb2": 1.62, "O1": -1.3, "O2": -1.23}, "mean_basin_volumes_Å3": {"Nb": 11.8, "O": 14.1}}, "ground_state": {"method": "r²SCAN", "program": "our DFT code", "energy_above_hull_meV_per_atom": 0, "magnetic_order": "none"}, "notes_on_the_results": {"notes": ["The basins leave out 3% of the cell, where the density is under 0.001 electrons per bohr³.", "The remaining notes are on the crystal's structure and ground state.", "In r²SCAN, a gap as narrow as this crystal's is often half the real one, or less."]}, "run_times": {"this_property": ["Our DFT code, r²SCAN single point with Bader charges (20 atoms, 162 k-points): 5 s on 16 vCPUs (AMD EPYC)."]}}